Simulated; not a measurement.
{"material": "Cmc2₁ BaMgF₄(010) on P-4m2 AlInP₂(100) [zincblende (110)]", "family": "junctions of semiconductors and insulators", "design": {"substrate": "AlInP2", "film": "BaMgF4", "fit": 1}, "method": "One abrupt interface between two stoichiometric slabs in vacuum, at 0 K, with the film strained to the substrate. Indices are on the axes of each space group's standard setting. Each crystal was relaxed beforehand in r²SCAN+rVV10 in VASP. The learned potential PET-MAD ranked its faces and endings, and with D3 chose the arrangement, and but for magnetic metals and some other magnets set the film's thinning and inner displacements and each slab's far face, which DFT holds as they are. r²SCAN+rVV10 in our DFT code (PAW, 480 eV, dipole correction) relaxed up to 6 Å on each side of the interface, and the same atoms of each slab alone, for up to three pairs of endings. The values are those of the pair with the highest work of separation less the cost of its two cuts, which is the potential's less what the bare slabs gain in DFT. Band edges are those of the unstrained bulk crystals in HSE06, plus any spin–orbit shift from r²SCAN in VASP, lined up by the atoms' potentials in each slab's middle, and followed to the interface along any field there.", "check_against_measurements": {"summary": "The valence offsets were compared with published measurements on 103 pairs, whatever face was measured, and the conduction offsets on 40, many of them derived from measured gaps. They were 0.91 and 0.93 eV off (root mean square). Half of the valence offsets were within 0.38 eV, but 19 missed by over 1 eV, and the worst by 3.9 eV. Sorted afterwards, those with a face that is said to be made neutral by a partly filled plane, or with a warning of a field, did no better than predicting no change, and those with a gap of over 6 eV were about 1.2 eV off. The work and the dipole are unchecked. About a fifth of the library was added after this comparison: most of its magnets, ordered alloys and semimetals, every crystal of over 24 atoms, and those with Pr, Nd or a noble gas.", "properties": {"valence offset": {"bar": "missed, with a mean error in a change of 0.92 eV, against a bar of 0.35 and 1.76 for predicting no change", "least_change_taken_as_resolved": "0.95 eV"}, "conduction offset": {"bar": "missed, with a mean error in a change of 0.70 eV, against a bar of 0.35 and 1.42 for predicting no change", "least_change_taken_as_resolved": "0.95 eV"}}}, "known_limit": "Our DFT code often warns that a k-mesh, which is shifted off Γ, lacks the crystal's symmetry. For 107 bulk crystals with that warning, the HSE06 gaps were within 0.1 eV of VASP's. Its effect on the slabs is untested.", "warnings": ["Under this face, AlInP₂'s ordered cell has planes with unlike shares of In and Al, where a random alloy's are alike. So its bare levels and the values belong to this ordering and ending, and needn't be the alloy's.", "AlInP₂ is a small ordered cell, which stands for a crystal whose mixed atoms are usually disordered. Its gap and band edges may differ from a random one's by a few tenths of an eV.", "Nothing tests how far the two crystals would react in time, or whether this interface could be grown. Other faces, endings or oxygen contents can give very different values."], "substrate": {"formula": "AlInP2", "space_group": "P-4m2", "lattice_lengths_A": [4.0, 4.0, 5.688], "face": "(100)", "cells_in_the_ending": 1, "outer_planes_before_relaxing": "AlP, InP at 2.0 Å", "on_the_relaxed_bare_face": "each element's outermost atom lies at a depth of 0.0 Å for P, 0.7 Å for Al and 2.1 Å for In", "hse06_gap_eV": 2.19, "r2scan_rvv10_gap_without_spin_orbit_coupling_eV": 1.84, "spin_orbit_coupling_included": true, "bare_ionisation_energy_eV": 5.96, "bare_electron_affinity_eV": 3.77}, "film": {"formula": "BaMgF4", "space_group": "Cmc2_1", "lattice_lengths_A": [4.108, 14.245, 5.765], "face": "(010)", "cells_in_the_ending": 1, "outer_planes_before_relaxing": "F, F at 0.4 Å, Ba at 0.7 Å, MgF at 1.6 Å", "on_the_relaxed_bare_face": "each element's outermost atom lies at a depth of 0.0 Å for F, 0.9 Å for Ba and 1.4 Å for Mg", "note": "The lattice lengths are the unstrained crystal's, and the bare levels the strained film's.", "hse06_gap_eV": 9.46, "r2scan_rvv10_gap_without_spin_orbit_coupling_eV": 8.11, "spin_orbit_coupling_included": true, "bare_ionisation_energy_eV": 10.27, "bare_electron_affinity_eV": 0.8}, "fit": "1 cell of BaMgF₄(010) on 1 of AlInP₂(100), with [100] along [010], in 22.7 Å² and 56 atoms; the film is strained by −1.3% and −2.6% in the plane and +1.6% along its normal", "values": {"valence_offset_eV": -6.13, "conduction_offset_eV": 1.15, "work_of_separation_J_per_m2": 0.93, "shortest_distance_across_A": 1.89, "interface_dipole_eV": -1.82, "alignment": "straddling (type I), with the lower conduction edge in AlInP₂ and the higher valence edge in AlInP₂"}, "standard_errors": {}, "definitions": {"valence_offset_eV": "The film's valence edge less the substrate's.", "conduction_offset_eV": "The film's conduction edge less the substrate's.", "work_of_separation_J_per_m2": "The energy to part the interface into two relaxed slabs, with the film still strained.", "shortest_distance_across_A": "The shortest distance between an atom of the substrate and one of the film.", "interface_dipole_eV": "How far joining raises the film's levels against the substrate's, from where a common vacuum level puts them."}, "search": ["the learned potential PET-MAD, with D3's dispersion, relaxed 32 placings of 2 pairs of endings, and has a work of separation of 0.98 J/m² for this one", "AlInP₂ ends, before relaxing and in one cell of its face, in AlP, InP at 2.0 Å", "BaMgF₄ ends, before relaxing and in one cell of its face, in F, F at 0.4 Å, Ba at 0.7 Å, MgF at 1.6 Å", "AlInP₂'s indices are on its ordered cell's axes, and its (100) is the (110) face of its parent zincblende"], "other_endings": ["in the same DFT with AlInP₂ ending in InP, AlP at 2.0 Å, which ranks 0.24 J/m² behind: valence offset −5.47 eV, conduction offset +1.81 eV, dipole −0.98 eV and work of separation 0.69 J/m², with a bare ionisation energy of 5.78 eV for AlInP₂ and F–In nearest across (its joined cell's furthest atom, of In, moved 0.32 Å)"], "bonding": "shortest distance across 1.89 Å (F–Al, the film's atom first); contacts within 1.17 times their covalent radii and 0.7 Å of both atoms' shortest: F–Al 4.4 per nm² at 1.89 Å, Ba–P 4.4 per nm² at 3.16 Å", "structure": {"cell_A": [[4.0, 0.0, 0.0], [0.0, 5.688, 0.0], [0.0, 0.0, 53.76]], "symbols": "In P Al P In P Al P In P Al P In P Al P In P Al P F F Ba Mg F F F F Mg Ba F F F F Ba Mg F F F F Mg Ba F F F F Ba Mg F F F F Mg Ba F F", "substrate_atoms": 20, "positions_from_the_learned_potential_A": [[3.99, 5.27, 7.39], [1.99, 3.94, 6.81], [2.0, 2.82, 8.9], [4.0, 1.53, 8.95], [0.0, 5.67, 10.99], [2.0, 4.11, 10.94], [2.0, 2.84, 12.96], [0.0, 1.55, 12.96], [0.0, 0.0, 14.96], [2.0, 4.14, 14.96], [2.0, 2.84, 16.96], [0.0, 1.55, 16.96], [0.0, 0.0, 18.96], [2.0, 4.14, 18.96], [2.0, 2.84, 20.97], [4.0, 1.55, 20.94], [4.0, 0.01, 22.97], [2.0, 4.15, 22.95], [1.99, 2.65, 24.81], [3.99, 1.47, 24.99], [2.0, 0.94, 46.95], [2.0, 3.8, 46.64], [4.0, 2.35, 46.08], [2.0, 5.33, 45.5], [0.0, 5.34, 45.34], [2.0, 1.32, 44.4], [2.0, 4.2, 43.88], [0.0, 2.52, 43.0], [2.0, 2.51, 42.87], [0.0, 5.19, 42.03], [2.0, 1.03, 41.66], [2.0, 3.67, 41.3], [0.0, 0.82, 39.74], [0.0, 3.88, 39.38], [2.0, 2.34, 39.01], [0.0, 5.36, 38.16], [2.0, 5.37, 38.05], [0.0, 1.41, 37.22], [0.0, 4.25, 36.57], [2.0, 2.53, 35.75], [0.0, 2.51, 35.64], [2.0, 5.19, 34.79], [0.0, 1.03, 34.42], [0.0, 3.67, 34.06], [2.0, 0.82, 32.5], [2.0, 3.88, 32.14], [0.0, 2.32, 31.86], [2.0, 5.36, 30.9], [0.0, 5.35, 30.75], [2.0, 1.48, 30.05], [2.0, 4.28, 29.21], [0.0, 2.59, 28.4], [2.0, 2.49, 28.41], [4.0, 5.17, 27.53], [2.0, 0.9, 27.45], [2.0, 3.54, 26.46]], "relaxed_positions_A": [[3.99, 5.27, 7.39], [1.99, 3.94, 6.81], [2.0, 2.82, 8.9], [4.0, 1.53, 8.95], [0.0, 5.67, 10.99], [2.0, 4.11, 10.94], [2.0, 2.84, 12.96], [0.0, 1.55, 12.96], [0.0, 0.0, 14.96], [2.0, 4.14, 14.96], [2.0, 2.84, 16.96], [0.0, 1.55, 16.96], [0.0, 0.0, 18.96], [2.0, 4.14, 18.96], [2.0, 2.84, 20.96], [4.0, 1.54, 20.96], [4.0, 0.0, 22.97], [2.0, 4.13, 22.97], [2.0, 2.64, 24.82], [4.0, 1.45, 25.03], [2.0, 0.95, 46.96], [2.0, 3.81, 46.65], [4.0, 2.36, 46.09], [2.0, 5.35, 45.51], [-0.0, 5.35, 45.35], [2.0, 1.33, 44.41], [2.0, 4.21, 43.88], [0.0, 2.53, 43.0], [2.0, 2.52, 42.88], [0.0, 5.2, 42.04], [2.0, 1.05, 41.67], [2.0, 3.68, 41.31], [0.0, 0.83, 39.74], [0.0, 3.89, 39.38], [2.0, 2.35, 39.01], [0.0, 5.37, 38.17], [2.0, 5.38, 38.06], [0.0, 1.42, 37.23], [0.0, 4.26, 36.58], [2.0, 2.54, 35.76], [0.0, 2.52, 35.64], [2.0, 5.2, 34.8], [0.0, 1.05, 34.43], [0.0, 3.68, 34.07], [2.0, 0.83, 32.51], [2.0, 3.89, 32.15], [0.0, 2.34, 31.81], [2.0, 5.37, 30.89], [0.0, 5.37, 30.78], [2.0, 1.51, 30.08], [2.0, 4.27, 29.23], [0.0, 2.58, 28.47], [2.0, 2.49, 28.41], [4.0, 5.13, 27.48], [2.0, 0.85, 27.53], [2.0, 3.51, 26.49]], "largest_force_eV_per_A": 0.056}, "notes_on_the_results": {"warnings": ["In the slab of BaMgF₄, the elements' potentials have shifted from the bulk's by amounts that differ by 0.25 eV, and their mean places its edges."]}, "run_times": ["structure search with the learned potential PET-MAD and D3 (56 atoms): 134 s on 16 vCPUs (AMD EPYC).", "r²SCAN+rVV10 potentials and edges of a bulk crystal in our DFT code, 2 runs (4 to 12 atoms): 5 to 6 s each on 16 vCPUs (AMD EPYC).", "HSE06 band edges of a bulk crystal in our DFT code, 2 runs (4 to 12 atoms): 7 to 13 s each on 16 vCPUs (AMD EPYC).", "r²SCAN+rVV10 relaxation of a slab in our DFT code, 5 runs (20 to 56 atoms): 20 to 155 s each on 16 vCPUs (AMD EPYC, Intel Xeon).", "r²SCAN+rVV10 single point of a slab in our DFT code, 5 runs (20 to 56 atoms): 8 to 55 s each on 16 vCPUs (AMD EPYC, Intel Xeon)."]}